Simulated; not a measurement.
{"formula": "La5PdBi2", "space_group": "Pnma", "property": "orbital make-up of the electronic states", "method": {"name": "r²SCAN+rVV10, with Löwdin's projections of the states", "program": "our DFT code", "known_error": "In our tests on 61 crystals, our DFT code and VASP agreed within 0.05 eV on a centre and 1 point on a share nine times in ten, but another choice of orbitals often changes a share by 10 to 60% of itself, and typically moves a centre by 0.1 eV, or by 0.3 for an early metal's d and 0.7 for a metal's p."}, "notes": ["Our DFT code projects the states on free atoms' orbitals, made orthogonal by Löwdin's method, and our own script averages over energy, so counts and shares are approximate.", "A shell's centre is the mean energy of the middle 80% of its filled states, over all its element's atoms, and its marks are the means around their 10% and 90% points. Its count includes its share of the bonds, so a formally empty shell has one too.", "Energies are from the Fermi level, and states are counted down to −12 eV, or −17 for La 5d, Bi 6s and Bi 6p. A shell may have gaps between its marks, so its centre is a mean and needn't be a level. Weight in a distant band can pull a mark far out, and the centre too.", "Densities of states are of both spins, and are converged to about 5%, except beside narrow peaks and in dips. Those at the Fermi level are averaged over about 0.1 eV, so beside a steep edge they take in its tail.", "The rest of the states lies in shells that aren't named, such as most elements' outer s, or in no orbital, as between the atoms. Most metals' empty p shells aren't projected on, so their neighbours' counts and shares take in part of that weight.", "The d shell of La is wide enough to take in part of the neighbours' states, so its weight in the filled states and at the Fermi level can be too high.", "The f shell of La is empty in the free atom, so its count is mixed in from other states, and its weight in the filled states and at the Fermi level depends much on the projection.", "These states are calculated without spin–orbit coupling, which would split Bi 6p."], "caution": "The crystal's structure or ground state is in some doubt; see the notes after the results.", "structure": {"cell": {"a": 12.984, "b": 9.421, "c": 8.443}, "sites": [["La", "4c", 0.0007, 0.25, 0.0336], ["La", "4c", 0.2013, 0.25, 0.6315], ["La", "4c", 0.2926, 0.25, 0.1526], ["La", "8d", 0.0629, 0.5428, 0.3123], ["Pd", "4c", 0.0217, 0.25, 0.4064], ["Bi", "8d", 0.1749, 0.0059, 0.9248]], "relaxed_in": "r²SCAN+rVV10", "starting_structure": "a guess, made by putting other elements into another crystal's structure, and relaxing or resizing it with learned potentials"}, "values": {"filled_shells": {"La 5d": {"electrons_per_atom": 2.1, "centre_eV": -1.73, "lower_mark_eV": -4.5, "upper_mark_eV": -0.2}, "La 4f": {"electrons_per_atom": 0.1, "centre_eV": -1.56, "lower_mark_eV": -3.6, "upper_mark_eV": -0.1}, "Pd 4d": {"electrons_per_atom": 9.1, "centre_eV": -3.61, "lower_mark_eV": -3.8, "upper_mark_eV": -3.2}, "Bi 6s": {"electrons_per_atom": 1.6, "centre_eV": -10.97, "lower_mark_eV": -11.2, "upper_mark_eV": -10.8}, "Bi 6p": {"electrons_per_atom": 3.6, "centre_eV": -2.56, "lower_mark_eV": -3.5, "upper_mark_eV": -1.7}}, "states_at_the_fermi_level_per_eV_per_atom": 0.84, "mean_states_per_eV_per_atom_in_ranges_from_the_fermi_level": {"−1.5 to 0 eV": 0.58, "−0.3 to 0 eV": 0.87, "0 to 0.3 eV": 1.08, "0 to 1.5 eV": 1.28}, "shares_at_the_fermi_level_percent": {"La 5d": 73, "La 4f": 7, "Bi 6p": 4, "Pd 4d": 2, "the rest": 13}, "states_at_the_fermi_level_per_eV_per_atom_of_its_element": {"La 5d": 0.98, "La 4f": 0.098, "Pd 4d": 0.16, "Bi 6s": 0.011, "Bi 6p": 0.12}}, "ground_state": {"method": "r²SCAN+rVV10", "program": "our DFT code", "energy_above_hull_meV_per_atom": 18, "magnetic_order": "ferromagnetic", "kind_of_order_is_decided_in_this_method": false}, "notes_on_the_results": {"notes": ["Within 1.5 eV of the Fermi level the density of states, per eV and atom and averaged over about 0.1 eV, is highest (2.55) at the upper end of that range. Within 1.5 eV of the Fermi level it is lowest (0.040) at −1.45 eV.", "The remaining notes are on the crystal's structure and ground state.", "The magnetic order is undecided, since a rougher run with opposed spins, which are slight within the atomic spheres, ended near or below parallel spins and wasn't followed up. DFT often gives a metal weak moments that the real one lacks, so this one's may not be real."]}, "run_times": {"this_property": ["Our DFT code, r²SCAN+rVV10 single point with density of states (32 atoms, 60 k-points, 280-point k-mesh for the density of states, spin-polarised): 15 min on 16 vCPUs (Intel Xeon)."]}}